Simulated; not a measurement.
{"reaction": "TiH2I2 + BH3 → TiH3I + BH2I", "what": "Exchange of ligands in the gas: I on Ti changes places with H on the B of BH3.", "about": "One reaction of two uncharged molecules in the gas. The first is a precursor for atomic layer or chemical vapour deposition, a fragment of one or the product of its earlier exchanges, and the other a co-reactant, etchant, by-product or radical that it may meet. Such reactions run where doses overlap, and are only analogues of those on a surface. The reaction was listed by rule, so the same pair may react faster in another way, and its molecules may never have been made. Each is taken as a monomer, though some, such as BH3 and many of Al's, dimerise. Formulas show which atoms are joined, and no multiple bonds.", "method": {"program": "PySCF 2.15.1, in Gaussian basis sets with density fitting. Elements beyond Kr have scalar-relativistic core potentials, and lighter ones no relativity.", "search": "The learned potential OrbMol-v2 searched each molecule's shapes, conformers and spins. It sought the path from random guesses with the bonds half made, and by drawing the free molecules together, and followed each saddle down on both sides. Isomers of one complex are taken to interconvert freely.", "structures": "The lowest few forms of each molecule and the lowest path's saddles were relaxed in ωB97X-D3(BJ), in def2-TZVP with def2-SVP on C and H. So were that path's intermediates, and the reactants' complex and the deepest one where the potential binds them by over 34 kJ/mol, in one whole spin. That functional also gave the harmonic vibrations (by finite differences), the dipoles, the Mayer bond orders and the Hirshfeld charges, whose free atoms are spherical, spin-restricted Hartree–Fock ones.", "energies": "Single points on those structures in def2-TZVPD, with no counterpoise correction. ωB97M-V is the main method, and each molecule has the spin that is lowest in it. Open shells are unrestricted, and so is a singlet saddle, pair's complex or molecule with a partly filled d shell, where ωB97X-D3(BJ) finds that lower. Those states were tested for stability only in that functional, from which the others start. The d⁰ molecules of Cr, Ru and Os were tested too, unless a doubt says otherwise, but are taken as open shells only where all four functionals prefer that by 8 kJ/mol or more, since exact exchange favours it. Other singlet molecules are restricted and untested. r²SCAN has no exact exchange, and usually puts barriers too low. Spin–orbit coupling is left out, but for the levels of free O, OH and halogen atoms, which are from separate first-order PBE0 runs in our DFT code.", "CCSD(T)": "On restricted Hartree–Fock orbitals with a frozen core, in def2-TZVPP, plus MP2's change on going to def2-QZVPP. It isn't extrapolated to a complete basis. Transition metals' outer s and p shells, and the d shells of Ga to Br and In to I, are correlated in these valence bases with no counterpoise correction, which overbinds their saddles and complexes (by up to 26 kJ/mol, or 39%, in a few tests in MP2).", "thermal_terms": "Ideal gases at 1 bar, of rigid rotors with unscaled harmonic vibrations, each in one conformer. The entropy of modes under about 100 cm⁻¹ is damped by Grimme's formula. All the methods share these terms.", "rates": "Transition-state theory from the free reactants over each saddle, with Eckart's tunnelling. That is in series with their meeting, as hard spheres 5 Å across, and with the products' parting, by detailed balance with such a meeting (or for a single product, with its falling apart at kT/h). They're forward rates, in the limit of high pressure, with any complex in a steady state. An error of 10 kJ/mol changes one eightfold at 300 °C. The shared entropies' error can be tenfold too, and isn't in the spread."}, "known_errors": ["Against measurements on small molecules, ωB97M-V missed three of our five marks. Its reaction enthalpies are off by 7 kJ/mol on average (8%) in 27 cases with no transition metal, which passed, and by 20 (24%) in 14 with one, which missed. Its 16 rates of abstraction are off threefold on average, which passed. Its 12 other rates are off twentyfold, and their changes between like cases by 106%, which missed. The worst are its only two of transition metals: Ti(NMe2)4 with NH3 is ten million times too slow, for no known reason, and Fe(CO)4 with H2, which changes spin, 20,000 times too fast. Its 20 activation energies are off by 7 kJ/mol (42%), which missed. In that order CCSD(T), which lacks that Ti case, is off by 6%, 16%, elevenfold, eightfold and 21%. Four more cases have no calculated rate. Nearly all the rates are of silanes and germanes, and none is of Mo, W, Ru, Rh or Ir, nor of an exchange between centres, a silylation, an addition to an oxo or a transfer of O.", "In 47 random cases with a rate, most of them small, a separate search from other random starts gave one over ten times higher in 1 (2%), by 300,000 times, and over ten times lower in 2.", "DFT refines only the potential's lowest saddle for a stage, unless that fails. "], "molecules": {"TiH2I2": {"spin": "singlet", "reacting_bonds": ["Ti–I 2.50 Å, order 1.24"], "dipole_D": 0.07, "symmetry_number": 2}, "BH3": {"spin": "singlet", "reacting_bonds": ["B–H 1.20 Å, order 0.98"], "charges_e": ["B +0.18"], "dipole_D": 0.0, "symmetry_number": 6}, "TiH3I": {"spin": "singlet", "reacting_bonds": ["Ti–H 1.68 Å, order 0.97"], "dipole_D": 0.42, "symmetry_number": 3}, "BH2I": {"spin": "singlet", "reacting_bonds": ["B–I 2.10 Å, order 1.36"], "charges_e": ["B +0.12"], "dipole_D": 0.52, "symmetry_number": 2}}, "reaction_enthalpy_at_298_K_kJ_mol": {"ωB97M-V": 114.8, "PW6B95-D3(BJ)": 123.7, "PBE0-D3(BJ)": 120.8, "r²SCAN-D4": 127.7, "CCSD(T)": 134.1, "range": "19.3 kJ/mol, 16% of their mean size", "signs": "agree"}, "of_which_zero_point_kJ_mol": -3.7, "reaction_entropy_at_298_K_J_mol_K": 11.7, "ωB97M-V_reaction_free_energy_at_1_bar_kJ_mol": {"100 °C": 110.1, "200 °C": 108.5, "300 °C": 106.7, "400 °C": 104.8}, "paths": [{"whole_spin": "singlet", "tries": 64, "path": "The lowest found. A lower one may exist.", "stages": [{"no_barrier": "On the potential the free reactants can fall together into the products' complex with no barrier. ωB97X-D3(BJ) single points at 24 places on that approach, from +1 to -116 kJ/mol over those molecules in their lowest spins, show none over 4 kJ/mol, though one between two of them wouldn't show, and that functional and basis tend to bind more than ωB97M-V does."}], "lowest_complexes_found": [{"what": "the reactants' complex", "enthalpy_over_the_free_reactants_at_298_K_kJ_mol": {"ωB97M-V": -219.3, "PW6B95-D3(BJ)": -241.7, "PBE0-D3(BJ)": -250.3, "r²SCAN-D4": -247.0, "range": "31.0 kJ/mol, 13% of their mean size", "signs": "agree"}, "entropy_at_298_K_J_mol_K": -150.6, "parting": ["Ti–I 2.51 Å, order 1.27", "B–H 1.28 Å, order 0.63"], "forming": ["Ti–H 1.88 Å, order 0.34", "B–I 3.99 Å, order 0.00"], "other_bonds_between_the_two": ["Ti–B 2.10 Å, order 0.67", "Ti–H 1.94 Å, order 0.29", "H–B 1.26 Å, order 0.68"], "charge_on_the_first_reactants_atoms_e": 0.09}]}], "rates": {"no_saddle": "The methods enter only by the reaction's free energy, so their agreement says nothing of the rate's error.", "°C": [100, 200, 300, 400], "log10_rate_constant_cm3_per_molecule_and_s": {"ωB97M-V": [-25.0, -21.5, -19.2, -17.6], "PW6B95-D3(BJ)": [-26.3, -22.5, -20.0, -18.3], "PBE0-D3(BJ)": [-25.9, -22.2, -19.8, -18.1], "r²SCAN-D4": [-26.8, -22.9, -20.4, -18.6], "CCSD(T)": [-27.7, -23.7, -21.0, -19.1], "range": [2.7, 2.2, 1.8, 1.5]}, "ωB97M-V_log10_chance_per_collision": [-15.8, -12.4, -10.1, -8.5], "ωB97M-V_limited_at_300_°C_by": "the products' parting, so this is only a ceiling, and the need to line up can make the real rate far lower"}, "doubts": ["Some of these results are doubtful; see the notes after them."], "notes_on_the_results": {"doubts": ["At 100 °C and 1 bar a complex's free energy in ωB97M-V is 163 kJ/mol under both the free reactants' and the products'. So once collisions have cooled it the pair can be held there, and the products may come far more slowly than this rate, which counts only free reactants."]}, "run_times": ["search over shapes, conformers and spins, with the learned potential OrbMol-v2, 4 runs (4 to 5 atoms): 11 to 18 s each on 4 vCPUs (AMD EPYC, Intel Xeon).", "ωB97X-D3(BJ) relaxations and vibrations, and single points in four functionals, in PySCF (5 atoms): 125 s on 8 vCPUs (AMD EPYC).", "ωB97X-D3(BJ) relaxations and vibrations, and single points in four functionals, in PySCF, 3 runs (4 to 5 atoms): 14 to 79 s each on 4 vCPUs (AMD EPYC).", "search for a reaction's path, with the learned potential OrbMol-v2 (9 atoms): 108 s on 16 vCPUs (AMD EPYC).", "ωB97X-D3(BJ) single points along a path, in PySCF (9 atoms): 169 s on 8 vCPUs (AMD EPYC).", "ωB97X-D3(BJ) relaxation of a complex, its vibrations, and single points in four functionals, in PySCF (9 atoms): 351 s on 8 vCPUs (AMD EPYC).", "CCSD(T) in a triple-zeta basis, and MP2 in that and a quadruple-zeta one, in PySCF (5 atoms): 280 s on 8 vCPUs (Intel Xeon).", "CCSD(T) in a triple-zeta basis, and MP2 in that and a quadruple-zeta one, in PySCF, 3 runs (4 to 5 atoms): 5 to 242 s each on 4 vCPUs (AMD EPYC)."]}